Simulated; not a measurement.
{"subject": "Diffusion of Ge in place of Ni, with one Ni vacancy, along the Σ5 (310)[001] symmetric tilt boundary of NiAl (CsCl type)", "series": ["Vacancies, alone or with a guest, diffusing along the Σ5 (310)[001] symmetric tilt boundary of NiAl (CsCl type), in which the moving element changes", "Diffusion of Ge in place of Ni, with one Ni vacancy, along grain boundaries of NiAl (CsCl type), in which the boundary changes"], "method": "Plane-wave PAW r²SCAN, at a cutoff of 480 eV, with no spin–orbit coupling, zero-point energy, tunnelling or entropy. The periodic cell has 168 sites and one defect, 8.6 Å from its images. Its size is fixed, as are the atoms at its second boundary, 13.1 Å away. The perfect crystal's cell has 128 sites, and meshes that are about as dense. A learned potential proposed the defect's forms and the hops between them, some of several atoms at once, within about 4.5 Å of the boundary. An optimiser of ours then relaxed on r²SCAN's forces the forms that might be lowest, and the forms and saddles of the lowest routes, aiming at 0.03 eV/Å, on 5 k-points and with a Gaussian smearing of 0.25 eV. Those runs had no spin. It passed by those of the host's hops that the potential, corrected by the case's DFT results, put about 0.3 eV or more under their route's top. For some lesser hop it found only a path that stays under the route's top, and no saddle. Hops in which atoms pass from site to site in a ring round the cell, or that take an antisite about half its width from the rest of the defect, were left out. Each relaxed hop was traced from end to end, in steps that move no atom by more than about 1 Å, so a short one may have no points but its ends and its top. No frequencies were calculated. Each energy is a single point on 28 k-points, with a search for lower electronic states, extrapolated from a smearing of 0.15 eV. There the program solves a few k-points and interpolates to the rest, and the search's trials take a coarser mesh. The other methods are such single points on r²SCAN's deciding structures, on 28 k-points, scaled to their own volume of NiAl: PBEsol (360 eV, lengths × 0.9993) and RPBE (360 eV, lengths × 1.0186). Lengths, charges and moments are r²SCAN's. A route is a chain of hops that carries Ge on without end, at least partly along the named direction, and its migration barrier is its highest point over that defect's lowest form. A guest and its vacancy or extra atom travel together, within about half the cell's width, so routes on which they part are left out. Of the host's atoms only Ni was sent from site to site, so forms and routes with antisites weren't sought, though any that turned up count. They could raise or lower the barrier. Each migration barrier counts from the lowest state in its own cell, so where the boundary binds the mover it can have a higher one than the crystal and still carry more.", "known_errors": "In random cases without a gap, a second search, twice as hard and on another potential, changed the easiest direction's value by 0.03 eV on average (2% of the mean value), and by over 0.1 eV in 4 of 32, and the other direction's by 0.02 eV on average (1% of the mean value), and by over 0.1 eV in 3 of 32. In tests, mostly of metals' grain boundaries, a new search in a cell of about twice the area changed the easiest direction's value by 0.15 eV on average (8% of the mean value), and by over 0.1 eV in 7 of 12, and the other direction's by 0.13 eV on average (6% of the mean value), and by over 0.1 eV in 3 of 11. One ordered boundary or interface at 0 K isn't a real one, which is more disordered and has many routes. ", "lab_check": "Too few measurements could be compared to pass or fail our migration barriers in conducting compounds. The mean error of r²SCAN was 1.56 eV for 3 loosely measured activation energies of guests in films of TiN (205% of their size, with all of ours too high). Such measurements disagree widely, and a film may have open gaps between its grains.", "clean_boundary": {"method": "r²SCAN", "crystal": "CsCl type", "sigma": 5, "disorientation_deg": 36.87, "energy_J_m2": 1.22, "excess_volume_A": 0.39, "work_of_separation_J_m2": 3.52, "roomiest_hole_radius_A": 2.18, "roomiest_hole_radius_in_the_bulk_A": 1.6, "repeat_in_coincidence_cells": 1, "found_by": "A search of 664 trials on interatomic potentials, ranked by the learned PET-MAD, varied the grains' slide, the boundary's number of atoms and its repeat, at the crystal's composition. r²SCAN relaxed the lowest candidates, and this is the lowest of those that ended soundly, or the simplest that ties with it."}, "doubts": ["At the boundary a lone Ni vacancy's lowest route passes through antisites in r²SCAN. Those weren't sought systematically beside the guest, so the guest's barrier may be too high, and its values don't compare with that vacancy's.", "Some of these results are doubtful; see the notes after them."], "in_the_perfect_crystal": [{"defect": "Ge in place of Ni, with one Ni vacancy", "searched": {"PET-MAD": {"starts": 20, "forms": 8, "paths": 15}, "r²SCAN": {"forms": 5, "paths": 4}}, "forms": [{"form": "A", "Ge": {"neighbours_A": {"Al": [2.57, 2.57, 2.57, 2.61, 2.61, 2.62, 2.64, 2.66], "Ni": [2.76, 2.76, 2.77, 2.95, 2.95, 2.95]}, "next_atom_beyond_those_A": 3.96, "Voronoi_volume_A3": 13.0, "from_the_nearest_Ni_site_A": 0.12, "Bader_charge_e": -1.58}, "emptiest_Ni_site_before_it_was_emptied": {"neighbours_A": {"Al": [2.48, 2.48, 2.48, 2.48, 2.48, 2.48, 2.48, 2.48], "Ni": [2.86, 2.86, 2.86, 2.86, 2.86, 2.86]}, "next_atom_beyond_those_A": 4.05, "Voronoi_volume_A3": 11.7}, "nearest_atom_to_that_site_now_A": 2.2, "Ge_to_that_A": 4.84, "over_the_lowest_form_eV": {"r²SCAN": 0.0}}, {"form": "B", "Ge": {"neighbours_A": {"Al": [2.59, 2.59, 2.59, 2.59, 2.6, 2.6, 2.61, 2.61], "Ni": [2.82, 2.83, 2.84, 2.85, 2.89, 2.92]}, "next_atom_beyond_those_A": 4.0, "Voronoi_volume_A3": 13.0, "from_the_nearest_Ni_site_A": 0.04, "Bader_charge_e": -1.57}, "emptiest_Ni_site_before_it_was_emptied": {"neighbours_A": {"Al": [2.48, 2.48, 2.48, 2.48, 2.48, 2.48, 2.48, 2.48], "Ni": [2.86, 2.86, 2.86, 2.86, 2.86, 2.86]}, "next_atom_beyond_those_A": 4.05, "Voronoi_volume_A3": 11.7}, "nearest_atom_to_that_site_now_A": 2.35, "Ge_to_that_A": 4.01, "over_the_lowest_form_eV": {"r²SCAN": 0.08}}, {"form": "C", "Ge": {"neighbours_A": {"Al": [2.58, 2.58, 2.58, 2.58, 2.6, 2.6, 2.6, 2.6], "Ni": [2.83, 2.84, 2.84, 2.86, 2.86]}, "next_atom_beyond_those_A": 4.03, "Voronoi_volume_A3": 13.2, "from_the_nearest_Ni_site_A": 0.01, "Bader_charge_e": -1.85}, "emptiest_Ni_site_before_it_was_emptied": {"neighbours_A": {"Al": [2.48, 2.48, 2.48, 2.48, 2.48, 2.48, 2.48, 2.48], "Ni": [2.86, 2.86, 2.86, 2.86, 2.86, 2.86]}, "next_atom_beyond_those_A": 4.05, "Voronoi_volume_A3": 11.7}, "nearest_atom_to_that_site_now_A": 2.44, "Ge_to_that_A": 2.86, "over_the_lowest_form_eV": {"r²SCAN": 0.1}}, {"form": "D", "Ge": {"neighbours_A": {"Ni": [2.38, 2.45, 2.45, 2.45, 2.45, 2.53], "Al": [2.61, 2.73, 2.73, 2.89, 2.92, 3.13, 3.13]}, "next_atom_beyond_those_A": 3.81, "Voronoi_volume_A3": 13.1, "from_the_nearest_Ni_site_A": 2.3, "Bader_charge_e": -0.46}, "antisites": ["Al on Ni, 4.0 Å from the empty site", "Ge on Al, 2.5 Å from the empty site"], "element_of_the_empty_site": "Ni", "emptiest_Ni_site_before_it_was_emptied": {"neighbours_A": {"Al": [2.48, 2.48, 2.48, 2.48, 2.48, 2.48, 2.48, 2.48], "Ni": [2.86, 2.86, 2.86, 2.86, 2.86, 2.86]}, "next_atom_beyond_those_A": 4.05, "Voronoi_volume_A3": 11.7}, "nearest_atom_to_that_site_now_A": 0.04, "Ge_to_that_A": 2.65, "host_atoms_well_off_their_sites": 1, "over_the_lowest_form_eV": {"r²SCAN": 0.12}}, {"form": "E", "Ge": {"neighbours_A": {"Ni": [2.41, 2.43, 2.43, 2.46, 2.46, 2.48], "Al": [2.61, 2.75, 2.88, 2.88, 2.94, 2.94, 3.11]}, "next_atom_beyond_those_A": 3.95, "Voronoi_volume_A3": 13.1, "from_the_nearest_Ni_site_A": 2.39, "Bader_charge_e": -0.47}, "antisites": ["Al on Ni, 2.9 Å from the empty site", "Ge on Al, 2.5 Å from the empty site"], "element_of_the_empty_site": "Ni", "emptiest_Ni_site_before_it_was_emptied": {"neighbours_A": {"Al": [2.48, 2.48, 2.48, 2.48, 2.48, 2.48, 2.48, 2.48], "Ni": [2.86, 2.86, 2.86, 2.86, 2.86, 2.86]}, "next_atom_beyond_those_A": 4.05, "Voronoi_volume_A3": 11.7}, "nearest_atom_to_that_site_now_A": 0.07, "Ge_to_that_A": 2.57, "host_atoms_well_off_their_sites": 1, "over_the_lowest_form_eV": {"r²SCAN": 0.38}}], "main_hops": [{"hop": 1, "between_forms": ["C", "C"], "atoms_that_move_A": [["Ge", 2.85]], "Ge_at_the_top": {"neighbours_A": {"Al": [2.29, 2.36, 2.4, 2.47]}, "next_atom_beyond_those_A": 2.84, "Voronoi_volume_A3": 16.1}, "top_over_its_two_ends_eV": {"r²SCAN": [2.03, 2.03]}, "top_over_the_lowest_form_eV": {"r²SCAN": 2.12}}, {"hop": 2, "between_forms": ["D", "E"], "atoms_that_move_A": [["Ni", 2.91]], "Ni_at_the_top": {"neighbours_A": {"Ge": [2.15], "Al": [2.24, 2.31, 2.43]}, "next_atom_beyond_those_A": 2.78, "Voronoi_volume_A3": 15.1}, "top_over_its_two_ends_eV": {"r²SCAN": [2.54, 2.28]}, "top_over_the_lowest_form_eV": {"r²SCAN": 2.66}}], "lowest_route_in_any_direction": {"hops_in_a_repeat": 9, "repeat_A": 2.86, "highest_hop": 2, "migration_barrier_eV": {"r²SCAN": 2.66, "PBEsol": 2.59, "RPBE": 2.38}}}], "at_the_boundary": [{"defect": "Ge in place of Ni, with one Ni vacancy", "searched": {"PET-MAD": {"starts": 91, "forms": 149, "paths": 361}, "r²SCAN": {"forms": 25, "paths": 23, "further_tops_looked_at": 4}}, "forms": [{"form": "A", "Ge": {"height_A": 0.0, "neighbours_A": {"Ni": [2.46, 2.51, 2.52], "Al": [2.57, 2.57, 2.59]}, "next_atom_beyond_those_A": 3.07, "Voronoi_volume_A3": 16.5, "from_the_nearest_Ni_site_A": 1.47}, "emptiest_Ni_site_before_it_was_emptied": {"height_A": 1.18, "neighbours_A": {"Ni": [2.36, 2.74, 2.75, 2.86, 2.86], "Al": [2.41, 2.41, 2.44, 2.44, 2.59, 2.59]}, "next_atom_beyond_those_A": 3.1, "Voronoi_volume_A3": 12.6}, "nearest_atom_to_that_site_now_A": 1.47, "Ge_to_that_A": 1.47, "over_the_lowest_form_eV": {"r²SCAN": 0.0}}, {"form": "B", "Ge": {"height_A": 0.29, "neighbours_A": {"Ni": [2.19, 2.33, 2.4, 2.5, 2.72], "Al": [2.38, 2.58, 2.77]}, "next_atom_beyond_those_A": 3.04, "Voronoi_volume_A3": 13.6, "from_the_nearest_Ni_site_A": 1.52}, "emptiest_Ni_site_before_it_was_emptied": {"height_A": 1.18, "neighbours_A": {"Ni": [2.36, 2.74, 2.75, 2.86, 2.86], "Al": [2.41, 2.41, 2.44, 2.44, 2.59, 2.59]}, "next_atom_beyond_those_A": 3.1, "Voronoi_volume_A3": 12.6}, "nearest_atom_to_that_site_now_A": 2.23, "Ge_to_that_A": 4.15, "over_the_lowest_form_eV": {"r²SCAN": 0.71}}, {"form": "C", "Ge": {"height_A": 0.02, "neighbours_A": {"Ni": [2.25, 2.37, 2.39, 2.46, 2.93], "Al": [2.53, 2.55, 2.65]}, "next_atom_beyond_those_A": 3.24, "Voronoi_volume_A3": 14.2, "from_the_nearest_Ni_site_A": 1.57}, "emptiest_Ni_site_before_it_was_emptied": {"height_A": 1.18, "neighbours_A": {"Ni": [2.36, 2.74, 2.75, 2.86, 2.86], "Al": [2.41, 2.41, 2.44, 2.44, 2.59, 2.59]}, "next_atom_beyond_those_A": 3.1, "Voronoi_volume_A3": 12.6}, "nearest_atom_to_that_site_now_A": 1.88, "Ge_to_that_A": 3.97, "host_atoms_well_off_their_sites": 1, "over_the_lowest_form_eV": {"r²SCAN": 0.78}}, {"form": "D", "Ge": {"height_A": 1.34, "neighbours_A": {"Ni": [2.44, 2.44, 2.61, 2.61], "Al": [2.54, 2.67, 2.85, 2.86, 2.9, 3.02]}, "next_atom_beyond_those_A": 3.78, "Voronoi_volume_A3": 16.7, "from_the_nearest_Ni_site_A": 2.36}, "antisites": ["Ge on Al, 2.5 Å from the empty site"], "atoms_between_sites": ["Al"], "element_of_the_empty_site": "Ni", "emptiest_Ni_site_before_it_was_emptied": {"height_A": 2.01, "neighbours_A": {"Al": [2.45, 2.45, 2.46, 2.46, 2.52, 2.52, 2.6, 2.6], "Ni": [2.75, 2.85, 2.86, 2.86, 2.96]}, "next_atom_beyond_those_A": 3.97, "Voronoi_volume_A3": 12.3}, "nearest_atom_to_that_site_now_A": 2.36, "Ge_to_that_A": 2.36, "host_atoms_well_off_their_sites": 1, "over_the_lowest_form_eV": {"r²SCAN": 1.85}}, {"form": "E", "Ge": {"height_A": 1.39, "neighbours_A": {"Ni": [2.26, 2.77], "Al": [2.57, 2.6, 2.61, 2.79, 2.85, 2.97]}, "next_atom_beyond_those_A": 3.26, "Voronoi_volume_A3": 16.7, "from_the_nearest_Ni_site_A": 1.13}, "emptiest_Ni_site_before_it_was_emptied": {"height_A": 2.01, "neighbours_A": {"Al": [2.45, 2.45, 2.46, 2.46, 2.52, 2.52, 2.6, 2.6], "Ni": [2.75, 2.85, 2.86, 2.86, 2.96]}, "next_atom_beyond_those_A": 3.97, "Voronoi_volume_A3": 12.3}, "nearest_atom_to_that_site_now_A": 2.31, "Ge_to_that_A": 2.43, "host_atoms_well_off_their_sites": 2, "over_the_lowest_form_eV": {"r²SCAN": 3.19}}], "main_hops": [{"hop": 1, "between_forms": ["C", "A"], "atoms_that_move_A": [["Ni", 1.88], ["Ge", 1.59]], "Ge_at_the_top": {"height_A": 0.14, "neighbours_A": {"Ni": [2.43, 2.47, 2.55, 2.73], "Al": [2.63, 2.65, 2.66, 3.0, 3.02]}, "next_atom_beyond_those_A": 3.09, "Voronoi_volume_A3": 15.6}, "top_over_its_two_ends_eV": {"r²SCAN": [0.21, 0.99]}, "top_over_the_lowest_form_eV": {"r²SCAN": 0.99}}, {"hop": 2, "between_forms": ["C", "B"], "atoms_that_move_A": [["Ni", 1.96]], "Ni_at_the_top": {"height_A": 0.78, "neighbours_A": {"Ge": [2.22], "Al": [2.35, 2.35, 2.4]}, "next_atom_beyond_those_A": 2.77, "Voronoi_volume_A3": 14.6}, "top_over_its_two_ends_eV": {"r²SCAN": [0.38, 0.45]}, "top_over_the_lowest_form_eV": {"r²SCAN": 1.16}}, {"hop": 3, "between_forms": ["one that isn't listed", "one that isn't listed"], "atoms_that_move_A": [["Al", 2.63], ["Ge", 2.61]], "Ge_at_the_top": {"height_A": 0.19, "neighbours_A": {"Ni": [2.25, 2.36, 2.53], "Al": [2.34, 2.35, 2.46, 2.48, 2.59, 2.65]}, "next_atom_beyond_those_A": 3.57, "Voronoi_volume_A3": 11.8}, "top_over_the_lowest_form_eV": {"r²SCAN": 3.21}}, {"hop": 4, "between_forms": ["one that isn't listed", "one that isn't listed"], "atoms_that_move_A": [["Ni", 3.89], ["Al", 1.83]], "Ni_at_the_top": {"height_A": 0.12, "neighbours_A": {"Al": [2.17, 2.18, 2.21, 2.26, 2.28]}, "next_atom_beyond_those_A": 2.65, "Voronoi_volume_A3": 12.0}, "top_over_the_lowest_form_eV": {"r²SCAN": 3.21}}, {"hop": 5, "between_forms": ["one that isn't listed", "one that isn't listed"], "atoms_that_move_A": [["Ge", 4.2]], "Ge_at_the_top": {"height_A": 1.17, "neighbours_A": {"Ni": [2.32, 2.51, 2.62], "Al": [2.34, 2.37, 2.5, 2.65]}, "next_atom_beyond_those_A": 3.21, "Voronoi_volume_A3": 15.3}, "top_over_the_lowest_form_eV": {"r²SCAN": 3.23}}, {"hop": 6, "between_forms": ["E", "D"], "atoms_that_move_A": [["Ni", 2.0], ["Ge", 1.33]], "Ge_at_the_top": {"height_A": 1.3, "neighbours_A": {"Ni": [2.25, 2.66, 2.75], "Al": [2.52, 2.59, 2.67, 2.71, 2.96]}, "next_atom_beyond_those_A": 3.06, "Voronoi_volume_A3": 16.2}, "top_over_its_two_ends_eV": {"r²SCAN": [0.12, 1.46]}, "top_over_the_lowest_form_eV": {"r²SCAN": 3.31}}], "lowest_route_along_[001]": {"hops_in_a_repeat": 6, "repeat_A": {"[001]": 2.86, "[1-30]": 0.0}, "highest_hop": 2, "migration_barrier_eV": {"r²SCAN": 1.16, "PBEsol": 1.19, "RPBE": 1.06}}, "lowest_route_along_[1-30]": {"hops_in_a_repeat": 18, "repeat_A": {"[001]": 0.0, "[1-30]": 9.06}, "highest_hop": 6, "migration_barrier_eV": {"r²SCAN": 3.31, "PBEsol": 3.22, "RPBE": 2.91}}}], "result": {"in the perfect crystal": {"migration_barrier_eV": {"r²SCAN": 2.66, "PBEsol": 2.59, "RPBE": 2.38}}, "along [001]": {"migration_barrier_eV": {"r²SCAN": 1.16, "PBEsol": 1.19, "RPBE": 1.06}}, "along [1-30]": {"migration_barrier_eV": {"r²SCAN": 3.31, "PBEsol": 3.22, "RPBE": 2.91}}, "segregation_energy_eV_negative_if_bound": {"r²SCAN": -1.94, "PBEsol": -1.9, "RPBE": -1.73}, "easiest_top_over_the_lowest_state_in_the_perfect_crystal_eV": {"r²SCAN": -0.78, "PBEsol": -0.71, "RPBE": -0.68}, "easiest_direction_less_the_perfect_crystal_eV": {"r²SCAN": -1.5, "PBEsol": -1.4, "RPBE": -1.32}, "agreement": "The methods agree on the sign. In r²SCAN, PBEsol and RPBE the migration barrier is lower along the boundary. They span 0.18 eV, or 12% of the largest.", "with_the_segregation_energy_counted": {"about": "That difference plus the segregation energy is the change in the activation energy of the flux that this defect carries, while it's dilute and in equilibrium with the perfect crystal. A strongly bound one soon fills its sites, and then gains less. Another defect may carry more.", "easiest_direction_less_the_perfect_crystal_eV": {"r²SCAN": -3.45, "PBEsol": -3.3, "RPBE": -3.06}, "agreement": "The methods agree on the sign. In r²SCAN, PBEsol and RPBE that flux has a lower activation energy along the boundary. They span 0.39 eV, or 11% of the largest."}, "log10_rates": {"about": "The common logarithm of (kT/h) exp(−E/kT), per second, with that migration barrier as E. The prefactor is assumed, and entropies and correlation are left out, so it may be off by a few powers of ten. It's for a defect that is already there.", "at_100_C": {"easiest direction": {"r²SCAN": -2.8, "PBEsol": -3.2, "RPBE": -1.4, "spread": 1.8}, "perfect crystal": {"r²SCAN": -23.0, "PBEsol": -22.1, "RPBE": -19.3, "spread": 3.7}}, "at_400_C": {"easiest direction": {"r²SCAN": 4.5, "PBEsol": 4.2, "RPBE": 5.2, "spread": 1.0}, "perfect crystal": {"r²SCAN": -6.8, "PBEsol": -6.2, "RPBE": -4.7, "spread": 2.1}}}}, "structures": {"of": "Ge in place of Ni, with one Ni vacancy, at the boundary, relaxed in r²SCAN", "cell_A": [[8.5913, 0.0, 0.0], [0.0, 9.056, 0.0], [0.0, 0.0, 26.1439]], "boundary_at_z_A": 13.07, "symbols": "Al Al Al Al Al Al Al Al Al Al Al Al Al Al Al Ni Ni Ni Ni Ni Ni Ni Ni Ni Al Al Al Al Al Al Al Al Al Al Al Al Al Al Al Al Al Al Al Al Al Al Al Al Al Al Al Al Al Al Al Al Al Al Al Al Al Al Al Al Al Al Al Al Al Al Al Al Al Al Al Al Al Al Al Al Al Al Al Al Al Al Al Al Al Al Al Al Al Ni Ni Ni Ni Ni Ni Ni Ni Ni Ni Ni Ni Ni Ni Ni Ni Ni Ni Ni Ni Ni Ni Ni Ni Ni Ni Ni Ni Ni Ni Ni Ni Ni Ni Ni Ni Ni Ni Ni Ni Ni Ni Ni Ni Ni Ni Ni Ni Ni Ni Ni Ni Ni Ni Ni Ni Ni Ni Ni Ni Ni Ni Ni Ni Ni Ni Ni Ni Ni Ni Ni Ni Ni Ge", "lowest_form_A": [[1.43, 5.4, 0.0], [1.43, 2.71, 1.27], [1.43, 0.0, 1.85], [1.43, 0.0, 24.29], [1.43, 2.71, 24.87], [4.3, 5.4, 0.0], [4.3, 2.71, 1.27], [4.3, 0.0, 1.85], [4.3, 0.0, 24.29], [4.3, 2.71, 24.87], [7.16, 5.4, 0.0], [7.16, 2.71, 1.27], [7.16, 0.0, 1.85], [7.16, 0.0, 24.29], [7.16, 2.71, 24.87], [0.0, 1.01, 0.0], [0.0, 7.2, 1.18], [0.0, 7.2, 24.96], [2.86, 1.01, 0.0], [2.86, 7.2, 1.18], [2.86, 7.2, 24.96], [5.73, 1.01, 0.0], [5.73, 7.2, 1.18], [5.73, 7.2, 24.96], [1.43, 6.34, 2.92], [1.43, 3.62, 3.85], [1.44, 0.89, 4.73], [1.44, 7.26, 5.58], [1.43, 4.51, 6.54], [1.44, 1.78, 7.47], [1.45, 8.15, 8.31], [1.44, 5.43, 9.21], [1.4, 2.68, 10.24], [1.42, 9.09, 11.23], [1.45, 6.37, 11.8], [1.39, 3.58, 13.07], [1.45, 6.37, 14.35], [1.42, 9.09, 14.92], [1.4, 2.68, 15.91], [1.44, 5.43, 16.93], [1.45, 8.15, 17.84], [1.44, 1.78, 18.68], [1.43, 4.51, 19.6], [1.44, 7.26, 20.56], [1.44, 0.89, 21.42], [1.43, 3.62, 22.3], [1.43, 6.34, 23.23], [4.3, 6.34, 2.92], [4.3, 3.62, 3.85], [4.3, 0.89, 4.73], [4.3, 7.26, 5.58], [4.29, 4.51, 6.54], [4.29, 1.79, 7.47], [4.29, 8.17, 8.31], [4.28, 5.41, 9.22], [4.3, 2.73, 10.14], [4.29, 9.03, 11.18], [4.29, 6.34, 11.8], [4.31, 3.66, 13.07], [4.3, 6.34, 14.35], [4.3, 9.03, 14.96], [4.31, 2.73, 16.0], [4.29, 5.41, 16.93], [4.29, 8.17, 17.83], [4.29, 1.79, 18.67], [4.3, 4.51, 19.6], [4.3, 7.26, 20.56], [4.3, 0.89, 21.42], [4.3, 3.62, 22.3], [4.3, 6.34, 23.23], [7.16, 6.34, 2.92], [7.16, 3.62, 3.85], [7.16, 0.89, 4.73], [7.16, 7.26, 5.59], [7.17, 4.51, 6.55], [7.16, 1.78, 7.47], [7.16, 8.15, 8.3], [7.16, 5.43, 9.2], [7.2, 2.68, 10.2], [7.14, 9.0, 11.05], [7.14, 6.38, 11.78], [7.14, 3.82, 13.08], [7.14, 6.38, 14.36], [7.14, 9.0, 15.1], [7.2, 2.68, 15.94], [7.16, 5.43, 16.94], [7.16, 8.15, 17.84], [7.16, 1.78, 18.68], [7.17, 4.51, 19.6], [7.16, 7.26, 20.56], [7.16, 0.89, 21.41], [7.16, 3.62, 22.3], [7.16, 6.34, 23.23], [-0.0, 4.57, 2.01], [-0.0, 1.76, 2.96], [0.0, 8.17, 3.75], [0.0, 5.43, 4.73], [0.0, 2.69, 5.67], [0.0, -0.0, 6.52], [0.01, 6.35, 7.38], [0.01, 3.58, 8.39], [0.03, 0.86, 9.26], [0.03, 7.28, 10.09], [0.0, 4.55, 11.03], [-0.02, 8.03, 13.07], [0.0, 4.55, 15.12], [0.03, 7.28, 16.06], [0.03, 0.86, 16.88], [0.01, 3.58, 17.76], [0.01, 6.35, 18.76], [0.01, -0.0, 19.63], [0.0, 2.7, 20.47], [0.0, 5.43, 21.41], [0.0, 8.18, 22.4], [-0.0, 1.77, 23.18], [0.0, 4.57, 24.14], [2.86, 4.57, 2.01], [2.86, 1.77, 2.96], [2.87, 8.17, 3.73], [2.86, 5.43, 4.73], [2.86, 2.69, 5.67], [2.87, -0.0, 6.51], [2.87, 6.34, 7.38], [2.85, 3.59, 8.36], [2.85, 0.89, 9.34], [2.87, 7.28, 10.09], [2.84, 4.46, 11.09], [2.95, 1.85, 11.9], [2.86, 8.09, 13.07], [2.95, 1.85, 14.25], [2.84, 4.46, 15.06], [2.87, 7.28, 16.06], [2.85, 0.89, 16.81], [2.85, 3.59, 17.78], [2.87, 6.34, 18.76], [2.87, -0.0, 19.63], [2.86, 2.7, 20.48], [2.87, 5.43, 21.42], [2.87, 8.17, 22.41], [2.86, 1.77, 23.18], [2.86, 4.57, 24.14], [5.73, 4.57, 2.01], [5.73, 1.77, 2.96], [5.73, 8.17, 3.74], [5.73, 5.43, 4.73], [5.73, 2.7, 5.67], [5.72, -0.0, 6.52], [5.72, 6.34, 7.39], [5.74, 3.6, 8.35], [5.72, 0.9, 9.31], [5.7, 7.25, 10.06], [5.76, 4.47, 11.06], [5.72, 1.82, 11.88], [5.74, 8.09, 13.07], [5.72, 1.82, 14.26], [5.76, 4.48, 15.09], [5.7, 7.25, 16.09], [5.72, 0.9, 16.84], [5.74, 3.6, 17.79], [5.72, 6.34, 18.76], [5.72, -0.0, 19.62], [5.73, 2.7, 20.47], [5.73, 5.43, 21.41], [5.73, 8.17, 22.41], [5.73, 1.77, 23.18], [5.73, 4.57, 24.14], [-0.71, 1.34, 13.07]], "top_of_the_easiest_route_A": [[1.43, 5.4, 0.0], [1.43, 2.71, 1.27], [1.43, 0.0, 1.85], [1.43, 0.0, 24.29], [1.43, 2.71, 24.87], [4.3, 5.4, 0.0], [4.3, 2.71, 1.27], [4.3, 0.0, 1.85], [4.3, 0.0, 24.29], [4.3, 2.71, 24.87], [7.16, 5.4, 0.0], [7.16, 2.71, 1.27], [7.16, 0.0, 1.85], [7.16, 0.0, 24.29], [7.16, 2.71, 24.87], [0.0, 1.01, 0.0], [0.0, 7.2, 1.18], [0.0, 7.2, 24.96], [2.86, 1.01, 0.0], [2.86, 7.2, 1.18], [2.86, 7.2, 24.96], [5.73, 1.01, 0.0], [5.73, 7.2, 1.18], [5.73, 7.2, 24.96], [1.42, 6.34, 2.92], [1.42, 3.62, 3.84], [1.42, 0.9, 4.72], [1.42, 7.26, 5.57], [1.41, 4.52, 6.54], [1.42, 1.79, 7.46], [1.43, 8.16, 8.29], [1.42, 5.44, 9.21], [1.38, 2.69, 10.3], [1.36, 9.14, 11.3], [1.41, 6.4, 11.8], [1.51, 3.86, 13.03], [1.47, 6.36, 14.37], [1.52, 8.99, 15.04], [1.52, 2.67, 15.94], [1.45, 5.41, 16.94], [1.46, 8.13, 17.86], [1.46, 1.77, 18.7], [1.45, 4.5, 19.6], [1.45, 7.24, 20.57], [1.45, 0.89, 21.43], [1.44, 3.62, 22.3], [1.44, 6.33, 23.23], [4.29, 6.34, 2.91], [4.29, 3.62, 3.85], [4.28, 0.9, 4.72], [4.28, 7.26, 5.58], [4.27, 4.51, 6.54], [4.25, 1.8, 7.46], [4.25, 8.18, 8.3], [4.25, 5.42, 9.21], [4.21, 2.74, 10.16], [4.23, 9.05, 11.19], [4.28, 6.36, 11.8], [4.33, 3.7, 13.09], [4.35, 6.36, 14.35], [4.29, 9.05, 14.98], [4.28, 2.7, 15.98], [4.34, 5.4, 16.95], [4.34, 8.14, 17.86], [4.33, 1.78, 18.7], [4.32, 4.5, 19.61], [4.32, 7.25, 20.57], [4.31, 0.89, 21.42], [4.31, 3.62, 22.3], [4.3, 6.33, 23.23], [7.15, 6.34, 2.92], [7.15, 3.62, 3.85], [7.14, 0.9, 4.73], [7.14, 7.27, 5.58], [7.15, 4.51, 6.55], [7.14, 1.79, 7.47], [7.13, 8.16, 8.28], [7.14, 5.44, 9.19], [7.17, 2.68, 10.2], [7.07, 8.97, 10.87], [7.12, 6.4, 11.78], [7.21, 3.75, 13.05], [7.19, 6.34, 14.37], [7.17, 8.97, 15.16], [7.25, 2.66, 15.92], [7.2, 5.38, 16.93], [7.18, 8.15, 17.86], [7.18, 1.77, 18.67], [7.19, 4.49, 19.6], [7.18, 7.25, 20.57], [7.17, 0.89, 21.43], [7.17, 3.62, 22.3], [7.17, 6.33, 23.23], [-0.01, 4.57, 2.0], [-0.01, 1.77, 2.96], [-0.01, 8.18, 3.74], [-0.02, 5.43, 4.74], [-0.02, 2.7, 5.67], [-0.01, 0.01, 6.51], [-0.01, 6.36, 7.38], [-0.0, 3.58, 8.4], [0.04, 0.87, 9.26], [0.02, 7.29, 10.06], [-0.04, 4.58, 11.0], [0.02, 8.04, 13.15], [0.06, 4.43, 15.06], [0.03, 7.26, 16.1], [0.08, 0.87, 16.87], [0.04, 3.55, 17.75], [0.02, 6.33, 18.76], [0.02, -0.02, 19.66], [0.02, 2.68, 20.48], [0.02, 5.42, 21.41], [0.01, 8.17, 22.4], [0.01, 1.76, 23.19], [0.01, 4.57, 24.14], [2.86, 4.57, 2.0], [2.86, 1.77, 2.96], [2.86, 8.18, 3.73], [2.85, 5.43, 4.73], [2.84, 2.7, 5.66], [2.84, -0.0, 6.48], [2.84, 6.35, 7.37], [2.81, 3.6, 8.38], [2.79, 0.9, 9.35], [2.84, 7.32, 10.1], [2.83, 4.5, 11.07], [2.88, 1.88, 12.1], [2.87, 8.05, 13.08], [0.73, 1.8, 13.85], [2.91, 4.55, 15.15], [2.92, 7.26, 16.08], [2.91, 0.84, 16.9], [2.89, 3.58, 17.78], [2.89, 6.33, 18.77], [2.89, -0.02, 19.65], [2.88, 2.69, 20.48], [2.88, 5.42, 21.42], [2.88, 8.17, 22.4], [2.87, 1.77, 23.18], [2.87, 4.57, 24.14], [5.72, 4.57, 2.0], [5.72, 1.77, 2.96], [5.72, 8.18, 3.73], [5.71, 5.43, 4.74], [5.71, 2.7, 5.67], [5.69, 0.01, 6.51], [5.69, 6.35, 7.39], [5.71, 3.6, 8.36], [5.63, 0.94, 9.28], [5.65, 7.24, 10.03], [5.74, 4.49, 11.05], [5.59, 1.88, 11.85], [5.74, 8.15, 13.09], [5.68, 1.85, 14.29], [5.77, 4.44, 15.07], [5.75, 7.22, 16.11], [5.72, 0.91, 16.82], [5.76, 3.58, 17.79], [5.76, 6.32, 18.77], [5.76, -0.01, 19.64], [5.76, 2.69, 20.48], [5.75, 5.42, 21.41], [5.74, 8.17, 22.42], [5.74, 1.77, 23.19], [5.74, 4.57, 24.14], [-1.16, 1.07, 12.96]]}, "notes_on_the_results": {"doubts": ["For Ge in place of Ni, with one Ni vacancy, at the boundary: its route along [1-30] passes a form with an atom on another element's site, and such routes weren't sought systematically.", "For Ge in place of Ni, with one Ni vacancy, in the perfect crystal: its route in any direction passes a form with an atom on another element's site, and such routes weren't sought systematically."]}, "run_times": ["search for forms and paths on the learned potential PET-MAD, 3 runs (127 to 167 atoms): 31 to 3,718 s each on 16 vCPUs (AMD EPYC, AMD EPYC 9755).", "r²SCAN relaxations of forms, paths and saddles in the DFT code, 19 runs (127 to 167 atoms): 11 to 170 s each on one H100.", "force constants on the learned potential PET-MAD, from which DFT's optimiser starts, 16 runs (127 to 167 atoms): 31 to 350 s each on 8 vCPUs (AMD EPYC, AMD EPYC 9755, Intel Xeon).", "search for forms and paths on the learned potential PET-MAD, 15 runs (127 to 167 atoms): 3 to 706 s each on 8 vCPUs (AMD EPYC, AMD EPYC 9755, Intel Xeon).", "r²SCAN single point, with a search for lower electronic states, in the DFT code, 18 runs (127 to 167 atoms): 33 to 55 s each on one H100.", "PBEsol stresses of the perfect crystal, for its lattice, in the DFT code (2 atoms): 5 s on 16 vCPUs (AMD EPYC).", "PBEsol single point, with a search for lower electronic states, in the DFT code, 5 runs (127 to 167 atoms): 18 to 29 s each on one H100.", "RPBE stresses of the perfect crystal, for its lattice, in the DFT code (2 atoms): 7 s on 16 vCPUs (AMD EPYC).", "RPBE single point, with a search for lower electronic states, in the DFT code, 6 runs (127 to 167 atoms): 18 to 33 s each on one H100.", "r²SCAN single point, with a search for lower electronic states, in the DFT code, 2 runs (128 to 168 atoms): 32 to 44 s each on one H200.", "PBEsol single point, with a search for lower electronic states, in the DFT code, 2 runs (128 to 168 atoms): 24 to 25 s each on one H200.", "RPBE single point, with a search for lower electronic states, in the DFT code (168 atoms): 22 s on one H200.", "r²SCAN relaxations of forms, paths and saddles in the DFT code, 4 runs (127 atoms): 303 to 675 s each on 8 vCPUs (AMD EPYC 9755)."]}